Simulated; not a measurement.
{"material": "P4₂/mnm TiO₂(100) on I-42d CaGeN₂(110)", "family": "junctions of semiconductors and insulators", "design": {"substrate": "CaGeN2", "film": "TiO2", "fit": 1}, "method": "One abrupt interface between two stoichiometric slabs in vacuum, at 0 K, with the film strained to the substrate. Indices are on the axes of each space group's standard setting. Each crystal was relaxed beforehand in r²SCAN+rVV10 in VASP. The learned potential PET-MAD ranked its faces and endings, and with D3 chose the arrangement, and but for magnetic metals and some other magnets set the film's thinning and inner displacements and each slab's far face, which DFT holds as they are. r²SCAN+rVV10 in our DFT code (PAW, 480 eV, dipole correction) relaxed up to 6 Å on each side of the interface, and the same atoms of each slab alone, for up to three pairs of endings. The values are those of the pair with the highest work of separation less the cost of its two cuts, which is the potential's less what the bare slabs gain in DFT. Band edges are those of the unstrained bulk crystals in HSE06, plus any spin–orbit shift from r²SCAN in VASP, lined up by the atoms' potentials in each slab's middle, and followed to the interface along any field there.", "check_against_measurements": {"summary": "The valence offsets were compared with published measurements on 103 pairs, whatever face was measured, and the conduction offsets on 40, many of them derived from measured gaps. They were 0.91 and 0.93 eV off (root mean square). Half of the valence offsets were within 0.38 eV, but 19 missed by over 1 eV, and the worst by 3.9 eV. Sorted afterwards, those with a face that is said to be made neutral by a partly filled plane, or with a warning of a field, did no better than predicting no change, and those with a gap of over 6 eV were about 1.2 eV off. The work and the dipole are unchecked. About a fifth of the library was added after this comparison: most of its magnets, ordered alloys and semimetals, every crystal of over 24 atoms, and those with Pr, Nd or a noble gas.", "properties": {"valence offset": {"bar": "missed, with a mean error in a change of 0.92 eV, against a bar of 0.35 and 1.76 for predicting no change", "least_change_taken_as_resolved": "0.95 eV"}, "conduction offset": {"bar": "missed, with a mean error in a change of 0.70 eV, against a bar of 0.35 and 1.42 for predicting no change", "least_change_taken_as_resolved": "0.95 eV"}}}, "warnings": ["Nothing tests how far the two crystals would react in time, or whether this interface could be grown. Other faces, endings or oxygen contents can give very different values."], "caution": "Some of these results are doubtful; see the notes after them.", "substrate": {"formula": "CaGeN2", "space_group": "I-42d", "lattice_lengths_A": [5.435, 5.435, 7.067], "face": "(110)", "cells_in_the_ending": 1, "outer_planes_before_relaxing": "N, CaGe at 0.3 Å, N at 0.6 Å, N at 1.9 Å", "on_the_relaxed_bare_face": "each element's outermost atom lies at a depth of 0.0 Å for N, 0.1 Å for Ca and 0.6 Å for Ge", "hse06_gap_eV": 4.01, "r2scan_rvv10_gap_without_spin_orbit_coupling_eV": 3.28, "spin_orbit_coupling_included": true, "bare_ionisation_energy_eV": 5.05, "bare_electron_affinity_eV": 1.04}, "film": {"formula": "TiO2", "space_group": "P4_2/mnm", "lattice_lengths_A": [4.587, 4.587, 2.957], "face": "(100)", "cells_in_the_ending": 1, "outer_planes_before_relaxing": "O, Ti at 0.9 Å, O at 1.8 Å, O at 2.3 Å", "on_the_relaxed_bare_face": "each element's outermost atom lies at a depth of 0.0 Å for O and 0.9 Å for Ti", "note": "The lattice lengths are the unstrained crystal's, and the bare levels the strained film's.", "hse06_gap_eV": 3.37, "r2scan_rvv10_gap_without_spin_orbit_coupling_eV": 2.21, "spin_orbit_coupling_included": false, "bare_ionisation_energy_eV": 8.27, "bare_electron_affinity_eV": 4.9}, "fit": "4 cells of TiO₂(100) on 2 of CaGeN₂(110), with [011] along [1-1-1], in 54.3 Å² and 176 atoms; the film is strained by +4.7% and −4.3% in the plane and +0.3% along its normal", "values": {"valence_offset_eV": -2.0, "conduction_offset_eV": -2.63, "work_of_separation_J_per_m2": 1.55, "shortest_distance_across_A": 1.81, "interface_dipole_eV": 1.22, "alignment": "staggered (type II), with the lower conduction edge in TiO₂ and the higher valence edge in CaGeN₂"}, "standard_errors": {}, "definitions": {"valence_offset_eV": "The film's valence edge less the substrate's.", "conduction_offset_eV": "The film's conduction edge less the substrate's.", "work_of_separation_J_per_m2": "The energy to part the interface into two relaxed slabs, with the film still strained.", "shortest_distance_across_A": "The shortest distance between an atom of the substrate and one of the film.", "interface_dipole_eV": "How far joining raises the film's levels against the substrate's, from where a common vacuum level puts them."}, "search": ["the learned potential PET-MAD, with D3's dispersion, relaxed 32 placings, and has a work of separation of 1.68 J/m² for this one", "CaGeN₂ ends, before relaxing and in one cell of its face, in N, CaGe at 0.3 Å, N at 0.6 Å, N at 1.9 Å", "TiO₂ ends, before relaxing and in one cell of its face, in O, Ti at 0.9 Å, O at 1.8 Å, O at 2.3 Å"], "other_endings": [], "bonding": "shortest distance across 1.81 Å (Ti–N, the film's atom first); contacts within 1.17 times their covalent radii and 0.7 Å of both atoms' shortest: Ti–N 3.7 per nm² at 1.81–1.93 Å, O–Ge 3.7 per nm² at 1.84–1.88 Å, O–Ca 5.5 per nm² at 2.14–2.37 Å", "structure": {"cell_A": [[5.221, 0.0, 0.0], [-0.876, 10.405, 0.0], [0.0, 0.0, 50.4]], "symbols": "N Ca Ge N N Ca Ge N N Ca Ge N N Ca Ge N N Ca Ge N N Ca Ge N N Ca Ge N N Ca Ge N N Ca Ge N N Ca Ge N N Ca Ge N N Ca Ge N N Ca Ge N N Ca Ge N N Ca Ge N N Ca Ge N N Ca Ge N N Ca Ge N N Ca Ge N N Ca Ge N O Ti O O Ti O O Ti O O Ti O O Ti O O Ti O O Ti O O Ti O O Ti O O Ti O O Ti O O Ti O O Ti O O Ti O O Ti O O Ti O O Ti O O Ti O O Ti O O Ti O O Ti O O Ti O O Ti O O Ti O O Ti O O Ti O O Ti O O Ti O O Ti O O Ti O O Ti O O Ti O", "substrate_atoms": 80, "positions_from_the_learned_potential_A": [[4.01, 5.14, 6.6], [4.88, 2.44, 6.72], [2.84, 0.15, 7.23], [1.86, 1.7, 7.33], [1.84, 4.33, 8.63], [0.13, 0.06, 8.82], [2.38, 2.59, 8.89], [4.18, 2.17, 9.12], [1.56, 2.14, 10.49], [2.66, 0.02, 10.81], [5.0, 2.61, 10.76], [4.42, 4.35, 11.07], [4.63, 1.74, 12.38], [2.39, 2.6, 12.68], [-0.0, 0.0, 12.68], [1.35, 4.76, 12.99], [3.96, 4.76, 14.3], [5.0, 2.6, 14.61], [1.73, 10.4, 14.61], [2.02, 1.74, 14.91], [1.8, 4.35, 16.22], [-0.0, 0.0, 16.53], [2.39, 2.6, 16.53], [4.18, 2.16, 16.83], [1.57, 2.16, 18.14], [2.61, 0.0, 18.45], [-0.22, 2.6, 18.45], [4.41, 4.35, 18.75], [4.64, 1.76, 20.08], [2.41, 2.55, 20.35], [5.19, 0.01, 20.37], [1.39, 4.71, 20.65], [4.04, 4.84, 22.06], [-0.1, 2.73, 22.42], [1.66, 10.37, 22.2], [2.16, 1.72, 22.54], [1.68, 4.14, 23.79], [4.14, 10.23, 24.43], [2.47, 2.53, 24.15], [4.22, 2.25, 24.67], [3.57, 10.34, 6.6], [4.44, 7.64, 6.72], [2.4, 5.35, 7.23], [1.42, 6.9, 7.33], [1.4, 9.54, 8.63], [-0.31, 5.26, 8.82], [1.94, 7.8, 8.89], [3.74, 7.37, 9.12], [1.13, 7.34, 10.49], [2.23, 5.22, 10.81], [4.56, 7.81, 10.76], [3.98, 9.55, 11.07], [4.19, 6.95, 12.38], [1.95, 7.8, 12.68], [-0.44, 5.2, 12.68], [0.91, 9.96, 12.99], [3.52, 9.96, 14.3], [4.56, 7.8, 14.61], [2.17, 5.2, 14.61], [1.58, 6.95, 14.91], [1.36, 9.55, 16.22], [-0.44, 5.2, 16.53], [1.95, 7.8, 16.53], [3.74, 7.36, 16.83], [1.13, 7.36, 18.14], [2.17, 5.2, 18.45], [-0.66, 7.8, 18.45], [3.97, 9.55, 18.75], [4.21, 6.94, 20.06], [1.96, 7.81, 20.38], [-0.4, 5.2, 20.39], [0.88, 10.01, 20.57], [3.44, 9.88, 21.95], [-0.66, 7.85, 22.3], [2.23, 5.08, 22.29], [1.57, 6.8, 22.53], [0.93, 9.36, 23.52], [-0.07, 5.64, 24.35], [1.9, 7.9, 23.95], [3.59, 7.81, 24.74], [1.31, 7.05, 43.8], [1.61, 5.54, 42.86], [-0.11, 6.04, 42.08], [2.56, 6.17, 41.45], [2.65, 8.09, 40.59], [0.44, 4.59, 39.73], [1.53, 7.17, 39.17], [1.57, 5.42, 38.29], [0.06, 6.23, 37.4], [2.67, 6.23, 36.87], [2.65, 8.02, 35.98], [0.47, 4.61, 35.09], [1.55, 7.21, 34.57], [1.57, 5.42, 33.68], [0.06, 6.23, 32.79], [2.67, 6.23, 32.27], [2.65, 8.02, 31.38], [0.58, 4.67, 30.57], [1.63, 7.21, 29.92], [1.59, 5.54, 29.18], [0.11, 6.24, 28.24], [2.74, 6.05, 27.39], [2.62, 7.96, 26.44], [-0.08, 4.5, 26.16], [2.84, 4.45, 43.8], [3.13, 2.94, 42.86], [1.41, 3.44, 42.08], [4.08, 3.57, 41.45], [4.18, 5.48, 40.59], [1.96, 1.98, 39.73], [3.05, 4.57, 39.17], [3.09, 2.82, 38.29], [1.58, 3.63, 37.4], [4.19, 3.63, 36.87], [4.18, 5.42, 35.98], [1.99, 2.01, 35.09], [3.08, 4.61, 34.57], [3.09, 2.82, 33.68], [1.58, 3.63, 32.79], [4.19, 3.63, 32.27], [4.18, 5.42, 31.38], [2.02, 2.02, 30.58], [3.32, 4.65, 29.61], [2.72, 2.79, 29.0], [1.33, 3.64, 28.34], [3.83, 3.08, 27.53], [4.14, 4.98, 27.63], [1.57, 1.71, 25.55], [4.36, 1.85, 43.8], [4.65, 0.34, 42.86], [2.93, 0.84, 42.08], [0.39, 0.97, 41.45], [0.48, 2.88, 40.59], [2.61, 9.79, 39.73], [4.58, 1.97, 39.17], [4.62, 0.22, 38.29], [3.11, 1.03, 37.4], [0.5, 1.03, 36.87], [0.48, 2.82, 35.98], [2.64, 9.82, 35.09], [4.6, 2.01, 34.57], [4.62, 0.22, 33.68], [3.11, 1.03, 32.79], [0.5, 1.03, 32.27], [0.48, 2.82, 31.38], [2.61, 9.79, 30.47], [4.63, 1.98, 29.92], [4.61, 0.37, 29.1], [2.85, 0.93, 28.36], [0.18, 0.82, 27.38], [-0.08, 2.6, 26.19], [2.47, 9.89, 25.96], [-0.21, 9.65, 43.8], [0.08, 8.14, 42.86], [3.58, 8.64, 42.08], [1.04, 8.77, 41.45], [2.01, 0.28, 40.59], [4.14, 7.19, 39.73], [0.0, 9.77, 39.17], [0.04, 8.02, 38.29], [3.76, 8.83, 37.4], [1.15, 8.83, 36.87], [2.0, 0.22, 35.98], [4.16, 7.21, 35.09], [0.03, 9.81, 34.57], [0.04, 8.02, 33.68], [3.76, 8.83, 32.79], [1.15, 8.83, 32.27], [2.0, 0.22, 31.38], [4.2, 7.17, 30.52], [-0.03, 9.87, 29.9], [-0.09, 8.11, 29.0], [3.68, 8.58, 28.1], [1.02, 8.82, 27.62], [2.01, 0.14, 26.98], [1.14, 7.28, 25.49]], "relaxed_positions_A": [[4.01, 5.14, 6.6], [4.88, 2.44, 6.72], [2.84, 0.15, 7.23], [1.86, 1.7, 7.33], [1.84, 4.33, 8.63], [0.13, 0.06, 8.82], [2.38, 2.59, 8.89], [4.18, 2.17, 9.12], [1.56, 2.14, 10.49], [2.66, 0.02, 10.81], [5.0, 2.61, 10.76], [4.42, 4.35, 11.07], [4.63, 1.74, 12.38], [2.39, 2.6, 12.68], [0.0, 0.0, 12.68], [1.35, 4.76, 12.99], [3.96, 4.76, 14.3], [5.0, 2.6, 14.61], [1.73, 10.4, 14.61], [2.02, 1.74, 14.91], [1.8, 4.35, 16.22], [0.0, 0.0, 16.53], [2.39, 2.6, 16.53], [4.18, 2.16, 16.83], [1.57, 2.16, 18.14], [2.61, 0.0, 18.45], [-0.22, 2.6, 18.45], [4.41, 4.35, 18.75], [4.65, 1.77, 20.1], [2.42, 2.56, 20.33], [5.19, 0.01, 20.37], [1.38, 4.7, 20.66], [4.05, 4.85, 22.07], [-0.1, 2.73, 22.38], [1.67, 10.38, 22.2], [2.17, 1.74, 22.54], [1.69, 4.16, 23.82], [4.13, 10.23, 24.39], [2.49, 2.55, 24.14], [4.24, 2.24, 24.67], [3.57, 10.34, 6.6], [4.44, 7.64, 6.72], [2.4, 5.35, 7.23], [1.42, 6.9, 7.33], [1.4, 9.54, 8.63], [-0.31, 5.26, 8.82], [1.94, 7.8, 8.89], [3.74, 7.37, 9.12], [1.13, 7.34, 10.49], [2.23, 5.22, 10.81], [4.56, 7.81, 10.76], [3.98, 9.55, 11.07], [4.19, 6.95, 12.38], [1.95, 7.8, 12.68], [-0.44, 5.2, 12.68], [0.91, 9.96, 12.99], [3.52, 9.96, 14.3], [4.56, 7.8, 14.61], [2.17, 5.2, 14.61], [1.58, 6.95, 14.91], [1.36, 9.55, 16.22], [-0.44, 5.2, 16.53], [1.95, 7.8, 16.53], [3.74, 7.36, 16.83], [1.13, 7.36, 18.14], [2.17, 5.2, 18.45], [-0.66, 7.8, 18.45], [3.97, 9.55, 18.75], [4.22, 6.95, 20.07], [1.97, 7.81, 20.35], [-0.41, 5.2, 20.39], [0.88, 9.99, 20.58], [3.45, 9.9, 21.97], [-0.64, 7.87, 22.27], [2.23, 5.08, 22.29], [1.58, 6.81, 22.54], [0.96, 9.39, 23.56], [-0.08, 5.64, 24.31], [1.91, 7.91, 23.95], [3.6, 7.81, 24.76], [1.3, 7.05, 43.78], [1.59, 5.53, 42.84], [-0.13, 6.03, 42.06], [2.55, 6.16, 41.43], [2.64, 8.08, 40.57], [0.43, 4.58, 39.71], [1.52, 7.16, 39.15], [1.56, 5.41, 38.26], [0.05, 6.22, 37.38], [2.66, 6.22, 36.85], [2.64, 8.01, 35.96], [0.45, 4.6, 35.07], [1.54, 7.2, 34.55], [1.56, 5.41, 33.66], [0.05, 6.22, 32.77], [2.66, 6.22, 32.25], [2.64, 8.01, 31.36], [0.57, 4.66, 30.56], [1.61, 7.21, 29.93], [1.58, 5.54, 29.14], [0.09, 6.25, 28.23], [2.72, 6.08, 27.43], [2.63, 7.95, 26.43], [-0.12, 4.52, 26.13], [2.83, 4.44, 43.78], [3.12, 2.93, 42.84], [1.4, 3.43, 42.06], [4.07, 3.56, 41.43], [4.17, 5.48, 40.57], [1.95, 1.98, 39.71], [3.04, 4.56, 39.15], [3.08, 2.81, 38.26], [1.57, 3.62, 37.38], [4.18, 3.62, 36.85], [4.17, 5.41, 35.96], [1.98, 2.0, 35.07], [3.07, 4.6, 34.55], [3.08, 2.81, 33.66], [1.57, 3.62, 32.77], [4.18, 3.62, 32.25], [4.17, 5.41, 31.36], [2.01, 2.02, 30.58], [3.3, 4.66, 29.63], [2.75, 2.79, 29.01], [1.36, 3.67, 28.32], [3.87, 3.09, 27.55], [4.14, 4.99, 27.6], [1.6, 1.73, 25.57], [4.35, 1.84, 43.78], [4.64, 0.33, 42.84], [2.92, 0.83, 42.06], [0.38, 0.96, 41.43], [0.47, 2.87, 40.57], [2.6, 9.78, 39.71], [4.56, 1.96, 39.15], [4.6, 0.21, 38.26], [3.1, 1.02, 37.38], [0.49, 1.02, 36.85], [0.47, 2.81, 35.96], [2.63, 9.81, 35.07], [4.59, 2.0, 34.55], [4.6, 0.21, 33.66], [3.1, 1.02, 32.77], [0.49, 1.02, 32.25], [0.47, 2.81, 31.36], [2.6, 9.79, 30.48], [4.63, 1.98, 29.92], [4.6, 0.35, 29.05], [2.85, 0.93, 28.35], [0.19, 0.83, 27.4], [-0.05, 2.6, 26.18], [2.51, 9.9, 25.98], [-0.22, 9.65, 43.78], [0.07, 8.13, 42.84], [3.57, 8.63, 42.06], [1.02, 8.76, 41.43], [1.99, 0.27, 40.57], [4.12, 7.18, 39.71], [-0.01, 9.76, 39.15], [0.03, 8.01, 38.26], [3.74, 8.82, 37.38], [1.13, 8.82, 36.85], [1.99, 0.21, 35.96], [4.15, 7.21, 35.07], [0.02, 9.81, 34.55], [0.03, 8.01, 33.66], [3.74, 8.82, 32.77], [1.13, 8.82, 32.25], [1.99, 0.21, 31.36], [4.19, 7.17, 30.52], [-0.04, 9.87, 29.91], [-0.08, 8.13, 28.98], [3.66, 8.63, 28.14], [1.0, 8.84, 27.62], [2.03, 0.16, 26.94], [1.14, 7.28, 25.5]], "largest_force_eV_per_A": 0.057}, "notes_on_the_results": {"warnings": ["The joined cell has rearranged, moving an atom of O in TiO₂ by 3.0 Å, and another search could end elsewhere.", "The crystals have begun to react or mix, and the values include that. These atoms have lost at least half of their shortest bonds to their own crystal, and are bonded to the other: 1 O of TiO₂ (from Ti to Ge)."]}, "run_times": ["structure search with the learned potential PET-MAD and D3 (176 atoms): 495 s on 16 vCPUs (AMD EPYC).", "r²SCAN+rVV10 potentials and edges of a bulk crystal in our DFT code, 2 runs (6 to 8 atoms): 4 to 5 s each on 16 vCPUs (AMD EPYC).", "HSE06 band edges of a bulk crystal in our DFT code, 2 runs (6 to 8 atoms): 6 to 9 s each on 16 vCPUs (AMD EPYC, Intel Xeon).", "r²SCAN+rVV10 relaxation of a slab in our DFT code, 3 runs (80 to 176 atoms): 43 to 413 s each on 16 vCPUs (AMD EPYC).", "r²SCAN+rVV10 single point of a slab in our DFT code, 3 runs (80 to 176 atoms): 30 to 480 s each on 16 vCPUs (Intel Xeon)."]}